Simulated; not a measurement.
{"reaction": "HfCpCl3 + SiH(OSiH3)3 → Hf(Si(OSiH3)3)Cl3 + CpH", "site": "SiH(OSiH3)3 stands for a hydride. The surface is silica.", "what": "Exchange. It breaks Hf–C and H–Si, and makes Hf–Si and H–C.", "abbreviations": {"CpH": "cyclopentadiene, C5H6", "Cp": "cyclopentadienyl, C5H5"}, "about": "In area-selective deposition, unwanted growth often starts at a few sites or flaws of the surface that should stay bare. This is one first reaction at such a site, of a precursor, a fragment of one, an inhibitor, a co-reactant or a by-product. The second reactant is a small molecule that stands for one site of a surface, and its other groups only cap the bonds that would go on into the solid. It's free in the gas, so it lacks the solid's stiffness, crowding and neighbouring sites, and a cap that bends round and binds can set a value or a trend. Each molecule is taken as a monomer, though some dimerise, as many of Al's do. The entropies and rates are those of two free molecules, so they don't give a chance of sticking to a surface. The reaction was listed by rule, so the same pair may react faster in another way, and its molecules may never have been made. A complex may be held by a cap, and needn't be the lowest. Formulas show which atoms were joined at the start, and no multiple bonds.", "method": {"program": "PySCF 2.15.1, in Gaussian basis sets with density fitting. Elements beyond Kr have scalar-relativistic core potentials, and lighter ones no relativity.", "search": "The learned potential OrbMol-v2 searched each molecule's shapes, conformers and spins. It sought the path from random guesses with the bonds half made, and by drawing the free molecules together, and followed each saddle down on both sides. Isomers of one complex are taken to interconvert freely.", "structures": "The lowest few forms of each molecule and the lowest path's saddles were relaxed in ωB97X-D3(BJ), in def2-TZVP with def2-SVP on C and H. So were that path's intermediates, and the reactants' complex and the deepest one where the potential binds them by over 34 kJ/mol, in one whole spin. That functional also gave the harmonic vibrations (by finite differences), the dipoles, the Mayer bond orders and the Hirshfeld charges, whose free atoms are spherical, spin-restricted Hartree–Fock ones.", "energies": "Single points on those structures in def2-TZVPD, with no counterpoise correction. ωB97M-V is the main method, and each molecule has the spin that is lowest in it. Open shells are unrestricted, and so is a singlet saddle, pair's complex or molecule with a partly filled d shell, where ωB97X-D3(BJ) finds that lower. Those states were tested for stability only in that functional, from which the others start. The d⁰ molecules of Cr, Ru and Os were tested too, unless a doubt says otherwise, but are taken as open shells only where all four functionals prefer that by 8 kJ/mol or more, since exact exchange favours it. Other singlet molecules are restricted and untested. r²SCAN has no exact exchange, and usually puts barriers too low. Spin–orbit coupling is left out, but for the levels of free O, OH and halogen atoms, which are from separate first-order PBE0 runs in our DFT code.", "thermal_terms": "Ideal gases at 1 bar, of rigid rotors with unscaled harmonic vibrations, each in one conformer. The entropy of modes under about 100 cm⁻¹ is damped by Grimme's formula. All the methods share these terms.", "rates": "Transition-state theory from the free reactants over each saddle, with Eckart's tunnelling. That is in series with their meeting, as hard spheres 5 Å across, and with the products' parting, by detailed balance with such a meeting (or for a single product, with its falling apart at kT/h). They're forward rates, in the limit of high pressure, with any complex in a steady state. An error of 10 kJ/mol changes one eightfold at 300 °C. The shared entropies' error can be tenfold too, and isn't in the spread."}, "known_errors": ["Against measurements on small molecules, ωB97M-V missed three of our five marks. Its reaction enthalpies are off by 7 kJ/mol on average (8%) in 27 cases with no transition metal, which passed, and by 20 (24%) in 14 with one, which missed. Its 16 rates of abstraction are off threefold on average, which passed. Its 12 other rates are off twentyfold, and their changes between like cases by 106%, which missed. The worst are its only two of transition metals: Ti(NMe2)4 with NH3 is ten million times too slow, for no known reason, and Fe(CO)4 with H2, which changes spin, 20,000 times too fast. Its 20 activation energies are off by 7 kJ/mol (42%), which missed. In that order CCSD(T), which lacks that Ti case, is off by 6%, 16%, elevenfold, eightfold and 21%. Four more cases have no calculated rate. Nearly all the rates are of silanes and germanes, and none is of Mo, W, Ru, Rh or Ir, nor of an exchange between centres, a silylation, an addition to an oxo or a transfer of O.", "In 47 random cases with a rate, most of them small, a separate search from other random starts gave one over ten times higher in 1 (2%), by 300,000 times, and over ten times lower in 2.", "DFT refines only the potential's lowest saddle for a stage, unless that fails. ", "No site's model was checked against a measurement on a surface. So a small difference between two sites may be chance."], "molecules": {"HfCpCl3": {"spin": "singlet", "reacting_bonds": ["Hf–C 2.47 Å, order 0.37; summed over that group's 5 donor atoms, 1.82"], "charges_e": ["Hf +0.56"], "dipole_D": 4.32, "symmetry_number": 1}, "SiH(OSiH3)3": {"spin": "singlet", "reacting_bonds": ["H–Si 1.47 Å, order 0.97"], "dipole_D": 0.9, "symmetry_number": 3}, "Hf(Si(OSiH3)3)Cl3": {"search": "This form is from a further search, which drew its ligands' loose donor atoms to the metal. It's 18 kJ/mol under the first search's in ωB97M-V, from which the path was sought.", "spin": "singlet", "reacting_bonds": ["Hf–Si 2.60 Å, order 0.87"], "charges_e": ["Hf +0.57"], "dipole_D": 3.69, "symmetry_number": 1}, "CpH": {"spin": "singlet", "reacting_bonds": ["H–C 1.11 Å, order 0.92"], "dipole_D": 0.49, "symmetry_number": 2}}, "reaction_enthalpy_at_298_K_kJ_mol": {"ωB97M-V": 223.2, "PW6B95-D3(BJ)": 221.8, "PBE0-D3(BJ)": 215.6, "r²SCAN-D4": 220.2, "range": "7.6 kJ/mol, 3% of their mean size", "signs": "agree"}, "of_which_zero_point_kJ_mol": -2.3, "reaction_entropy_at_298_K_J_mol_K": 7.4, "ωB97M-V_reaction_free_energy_at_1_bar_kJ_mol": {"100 °C": 221.0, "200 °C": 221.1, "300 °C": 221.2, "400 °C": 221.5}, "paths": [{"whole_spin": "singlet", "tries": 200, "path": "The lowest found. A lower one may exist.", "stages": [{"saddle_between": "the reactants' complex and the products' complex, by descents in DFT", "imaginary_mode_cm-1": "69i", "enthalpy_over_the_free_reactants_at_298_K_kJ_mol": {"ωB97M-V": 227.7, "PW6B95-D3(BJ)": 212.8, "PBE0-D3(BJ)": 217.5, "r²SCAN-D4": 228.0, "range": "15.2 kJ/mol, 7% of their mean size", "signs": "agree"}, "of_which_zero_point_kJ_mol": 6.5, "entropy_at_298_K_J_mol_K": -223.6, "parting": ["Hf–C 2.63 Å, order 0.23; summed over that group's 5 donor atoms, 0.95", "H–Si 2.61 Å, order 0.00"], "forming": ["Hf–Si 2.71 Å, order 0.96", "H–C 1.12 Å, order 0.85"], "other_bonds_between_the_two": ["Hf–Si 3.35 Å, order 0.19", "Hf–H 2.16 Å, order 0.24"], "charge_on_the_first_reactants_atoms_e": 0.17, "structure_Å": "Hf 0.00 0.00 0.00; C 1.18 -2.08 1.13; H 2.19 -1.91 1.48; C 0.82 -2.49 -0.24; H 1.53 -2.64 -1.05; C -0.54 -2.58 -0.33; H -1.11 -2.82 -1.23; C -1.15 -2.28 1.00; H -1.74 -3.12 1.39; C 0.03 -1.96 1.87; H -0.04 -1.65 2.91; Cl 2.20 0.95 0.17; Cl -0.81 1.04 2.02; Cl 0.18 -0.12 -2.42; Si -2.96 -1.07 -3.49; H -4.29 -1.47 -4.01; H -2.04 -2.23 -3.65; H -2.45 0.09 -4.26; O -3.12 -0.72 -1.90; Si -2.56 0.36 -0.79; H -1.90 -1.45 0.96; O -2.59 1.88 -1.49; Si -1.24 2.79 -1.38; H -0.19 2.08 -0.56; H -1.49 4.04 -0.62; H -0.62 3.07 -2.69; O -3.74 0.34 0.37; Si -4.30 1.41 1.48; H -4.11 0.85 2.84; H -3.59 2.71 1.37; H -5.75 1.63 1.25"}], "lowest_complexes_found": [{"what": "the products' complex", "enthalpy_over_the_free_reactants_at_298_K_kJ_mol": {"ωB97M-V": 176.4, "PW6B95-D3(BJ)": 174.5, "PBE0-D3(BJ)": 173.8, "r²SCAN-D4": 182.2, "range": "8.4 kJ/mol, 5% of their mean size", "signs": "agree"}, "entropy_at_298_K_J_mol_K": -182.1, "parting": ["Hf–C 2.94 Å, order 0.18; summed over that group's 5 donor atoms, 0.36", "H–Si 2.99 Å, order 0.00"], "forming": ["Hf–Si 2.62 Å, order 0.84", "H–C 1.10 Å, order 0.91"], "other_bonds_between_the_two": ["Hf–O 2.23 Å, order 0.38"], "charge_on_the_first_reactants_atoms_e": 0.08}]}], "rates": {"°C": [100, 200, 300, 400], "log10_rate_constant_cm3_per_molecule_and_s": {"ωB97M-V": [-49.9, -42.9, -38.3, -35.0], "PW6B95-D3(BJ)": [-47.8, -41.3, -37.0, -33.9], "PBE0-D3(BJ)": [-48.5, -41.8, -37.4, -34.2], "r²SCAN-D4": [-50.0, -43.0, -38.3, -35.1], "range": [2.2, 1.7, 1.3, 1.2]}, "ωB97M-V_log10_chance_per_collision": [-40.2, -33.3, -28.7, -25.5], "ωB97M-V_limited_at_300_°C_by": "a saddle", "ωB97M-V_tunnelling_factor_at_the_highest_saddle": [1.0, 1.0, 1.0, 1.0]}, "doubts": ["Some of these results are doubtful; see the notes after them."], "notes_on_the_results": {"doubts": ["In the product the new group has bent back and binds the metal again (Hf–O 2.22 Å, order 0.39), which lowers its enthalpy and entropy. A surface may not allow that, unless it's by a neighbouring group of the site itself.", "The highest saddle is also held by another of the model's groups (Hf–H 2.16 Å, order 0.24). Unless that is a neighbouring group of the site itself, a surface may not offer it, so the saddle may lie too low."]}, "run_times": ["search over shapes, conformers and spins, with the learned potential OrbMol-v2, 4 runs (11 to 20 atoms): 20 to 83 s each on 4 vCPUs (AMD EPYC).", "ωB97X-D3(BJ) relaxations and vibrations, and single points in four functionals, in PySCF, 2 runs (14 to 17 atoms): 1,043 to 1,118 s each on 8 vCPUs (AMD EPYC).", "ωB97X-D3(BJ) relaxations and vibrations, and single points in four functionals, in PySCF, 2 runs (20 atoms): 2,033 to 2,328 s each on 32 vCPUs (AMD EPYC).", "ωB97X-D3(BJ) relaxations and vibrations, and single points in four functionals, in PySCF (11 atoms): 154 s on 4 vCPUs (AMD EPYC).", "search for a reaction's path, with the learned potential OrbMol-v2, 2 runs (31 atoms): 1,914 to 2,254 s each on 16 vCPUs (AMD EPYC).", "ωB97X-D3(BJ) saddle search and vibrations, and single points in four functionals, in PySCF (31 atoms): 18,084 s on 32 vCPUs (AMD EPYC).", "ωB97X-D3(BJ) relaxation of a complex, its vibrations, and single points in four functionals, in PySCF (31 atoms): 8,416 s on 32 vCPUs (AMD EPYC).", "search for forms with a further donor on the metal, with the learned potential OrbMol-v2 (20 atoms): 59 s on 8 vCPUs (AMD EPYC)."]}